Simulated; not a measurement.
{"property": "how strain changes a point defect's energies", "host": "zinc-blende GaP", "formula": "GaP", "defect": "Pt on a site of Ga", "symbol": "Pt_Ga", "method": "Plane-wave PAW DFT, in a supercell of 256 sites with one k-point away from Γ, Gaussian smearing of 0.01 eV and no symmetry, at 0 K and without vibrations, dispersion or spin–orbit coupling. Each charge starts from its own lowest site, structure and spin, which a search of many sites, rebonded shapes and random moves had found in r²SCAN and HSE06, without strain. Other low shapes or spins were tried again here, and any that came lower was taken. HSE06 relaxed the atoms to 0.005 eV/Å without strain, and to 0.01 at each strain of the series. DD-r²SCAN and r²SCAN each moved the atoms again, without strain. Each method has its own lattice and elastic constants, and its cutoff's middle is 390 eV in HSE06, 570 eV in DD-r²SCAN and 570 eV in r²SCAN. DD-r²SCAN is a dielectric-dependent global hybrid on r²SCAN, whose 10.7% of exact exchange is the inverse of r²SCAN's optical permittivity. G₀W₀ gives only the slope of the host's gap, on r²SCAN's orbitals and lattice and among 6×6×6 k-points. Each relaxed cell was searched for lower electronic states, with an open shell's net spin held. A strained one starts from the unstrained structure and magnetic order, so another form may come lower under strain. Dipoles come from the stress less the perfect supercell's, averaged over the defect's own symmetry. Charged formation energies have Kumagai and Oba's correction, with r²SCAN's static permittivity and its slope in the strain. Their dipoles take the band edge's own slope, in place of the program's estimated offset.", "known_error": "Against measurements, and as a share of their mean size, HSE06 missed the volumes of 12 dopants in Si, Ge, GaAs and diamond by 20% on average, the pressure shifts of 16 levels in Si, Ge, GaAs and InP by 19%, and the traceless dipoles of 6 defects in Si and diamond by 26%, with every clear sign right. Most of those levels' shifts are largely the band's own. No other host was checked, and so no oxide or nitride.", "definitions": "Strain and stress are positive in tension. The conventional cell's a lies along x and its b in the plane of x and y, and tensors are listed as xx, yy, zz, yz, xz and xy. The elastic dipole is minus the formation energy's slope in the strain, with the atoms' chemical potentials fixed. The relaxation volume is that energy's slope in the pressure, where 1 Å³ is 6.24 meV/GPa. It's the crystal's change of volume at a fixed number of sites. An atom's listed neighbours are only its nearest, and may leave out bonds that are over about a tenth longer. A charged defect's values depend on where its electrons go, and have the Fermi level tied to the valence band's top unless they name the conduction band. Where a strain splits either edge, dipoles and slopes take its mean, while the series takes the highest valence state and the lowest conduction one. Under biaxial strain the crystal is a film on the named plane with a free face, and under uniaxial stress a bar along the named direction with free sides, both by linear elasticity. Slopes are for the printed orientation under each equivalent plane or direction. The series takes at each sign the one that lowers the energy most, as if the defect could turn. Each charge is oriented and turned by itself, so the difference of two charges' printed slopes needn't be a level's.", "notes": ["At the charge +1: Another spin lay close in the search, so the spin is uncertain.", "At the charge 0: Another spin lay close in the search, so the spin is uncertain.", "At the charge -1: Another spin lay close in the search, so the spin is uncertain.", "By the search it can also take the charge -3 and -2, at which it wasn't strained.", "At a uniaxial strain of +1% in HSE06, the charge +1 may have changed its form, as an atom moved 0.20 Å and its energy is 36 meV lower than the stresses account for."], "host_crystal": {"space_group": "F-43m", "a_b_c_Å": {"HSE06": [5.465, 5.465, 5.465], "DD-r²SCAN": [5.444, 5.444, 5.444], "r²SCAN": [5.452, 5.452, 5.452]}, "volume_per_atom_Å3": {"HSE06": 20.4, "DD-r²SCAN": 20.17, "r²SCAN": 20.26}, "bulk_modulus_GPa": {"HSE06": 88, "DD-r²SCAN": 91, "r²SCAN": 88}, "elastic_constants_in_HSE06_GPa": {"C11": 142, "C12": 61, "C44": 72}, "band_gap_eV": {"HSE06": 2.27, "DD-r²SCAN": 2.35, "r²SCAN": 1.85}, "gap_under_pressure_meV_per_GPa": {"HSE06": -20.1, "DD-r²SCAN": -18.0, "r²SCAN": -19.1, "G₀W₀": -13.3}, "dipole_to_add_per_unit_charge_for_the_conduction_band_in_HSE06_eV": [-1.8, -1.8, -1.8, 0.0, 0.0, 0.0]}, "states": [{"charge": 1, "net_spin_μB": 0, "structure_in_HSE06": {"point_group_within_0.04_Å": "-42m", "in_words": "One Pt has 4 P at 2.32 Å, and lies on a site of Ga, which in the perfect crystal has 4 neighbours at a mean 2.37 Å.", "nearest_atoms_Å": ["Pt 0.00 0.00 0.00", "P -1.46 -1.28 -1.28", "P 1.46 1.27 -1.28", "P 1.46 -1.28 1.27", "P -1.46 1.28 1.27"]}, "Bader_charges_and_volumes_in_HSE06": "Pt -0.32 e and 23.7 Å³; the perfect host's Ga +0.97 e and 14.6 Å³; the perfect host's P -0.97 e and 26.2 Å³", "elastic_dipole_eV": {"HSE06": [6.1, -4.5, -4.5, 0.0, 0.0, 0.0], "DD-r²SCAN": [6.1, -4.5, -4.5, 0.0, 0.0, 0.0], "r²SCAN": [5.9, -4.2, -4.2, 0.0, 0.0, 0.0]}, "relaxation_volume_Å3": {"HSE06": -1.8, "DD-r²SCAN": -1.6, "r²SCAN": -1.5}, "relaxation_volume_with_the_Fermi_level_at_the_conduction_band_Å3": {"HSE06": -5.1, "DD-r²SCAN": -4.5, "r²SCAN": -4.6}, "slopes_of_the_formation_energy": {"meV_per_%_of_biaxial_strain": {"(0 0 1), (0 1 0)": {"HSE06": -54, "DD-r²SCAN": -55, "r²SCAN": -53}, "(1 0 0)": {"HSE06": 142, "DD-r²SCAN": 142, "r²SCAN": 134}}, "meV_per_%_of_strain_under_uniaxial_stress": {"[1 1 0], [1 -1 0], [1 0 -1], [1 0 1]": {"HSE06": -26, "DD-r²SCAN": -27, "r²SCAN": -26}, "[0 1 1], [0 1 -1]": {"HSE06": 70, "DD-r²SCAN": 70, "r²SCAN": 66}}}}, {"charge": 0, "net_spin_μB": 3, "structure_in_HSE06": {"point_group_within_0.04_Å": "-43m", "in_words": "One Pt has 4 P at 2.34 Å, and lies on a site of Ga, which in the perfect crystal has 4 neighbours at a mean 2.37 Å. The largest moments, in μB, are 0.98 on Pt, 0.26 on P, 0.26 on P and 0.26 on P.", "nearest_atoms_Å": ["Pt 0.00 0.00 0.00", "P -1.35 -1.35 -1.35", "P 1.35 1.35 -1.35", "P 1.35 -1.35 1.35", "P -1.35 1.35 1.35"]}, "Bader_charges_and_volumes_in_HSE06": "Pt -0.27 e and 24.0 Å³", "elastic_dipole_eV": {"HSE06": [-0.8, -0.8, -0.8, 0.0, 0.0, 0.0], "DD-r²SCAN": [-0.7, -0.7, -0.7, 0.0, 0.0, 0.0], "r²SCAN": [-0.7, -0.7, -0.7, 0.0, 0.0, 0.0]}, "relaxation_volume_Å3": {"HSE06": -1.5, "DD-r²SCAN": -1.2, "r²SCAN": -1.3}, "slopes_of_the_formation_energy": {"meV_per_%_of_biaxial_strain": {"(0 0 1), (0 1 0), (1 0 0)": {"HSE06": 9, "DD-r²SCAN": 8, "r²SCAN": 8}}, "meV_per_%_of_strain_under_uniaxial_stress": {"[1 1 0], [1 -1 0], [1 0 -1], [0 1 1], [0 1 -1], [1 0 1]": {"HSE06": 5, "DD-r²SCAN": 4, "r²SCAN": 4}}}}, {"charge": -1, "net_spin_μB": 0, "structure_in_HSE06": {"point_group_within_0.04_Å": "-42m", "in_words": "One Pt has 4 P at 2.32 to 2.33 Å, and lies on a site of Ga, which in the perfect crystal has 4 neighbours at a mean 2.37 Å.", "nearest_atoms_Å": ["Pt 0.00 0.00 0.00", "P -1.19 -1.41 -1.41", "P 1.19 1.41 -1.41", "P 1.19 -1.41 1.41", "P -1.19 1.41 1.41"]}, "Bader_charges_and_volumes_in_HSE06": "Pt -0.35 e and 23.9 Å³", "elastic_dipole_eV": {"HSE06": [-10.3, 2.3, 2.3, 0.0, 0.0, 0.0], "DD-r²SCAN": [-10.2, 2.5, 2.5, 0.0, 0.0, 0.0], "r²SCAN": [-9.8, 2.5, 2.5, 0.0, 0.0, 0.0]}, "relaxation_volume_Å3": {"HSE06": -3.4, "DD-r²SCAN": -3.0, "r²SCAN": -2.9}, "relaxation_volume_with_the_Fermi_level_at_the_conduction_band_Å3": {"HSE06": -0.2, "DD-r²SCAN": -0.1, "r²SCAN": 0.1}, "slopes_of_the_formation_energy": {"meV_per_%_of_biaxial_strain": {"(0 0 1), (0 1 0)": {"HSE06": 99, "DD-r²SCAN": 98, "r²SCAN": 94}, "(1 0 0)": {"HSE06": -134, "DD-r²SCAN": -138, "r²SCAN": -132}}, "meV_per_%_of_strain_under_uniaxial_stress": {"[1 1 0], [1 -1 0], [1 0 -1], [1 0 1]": {"HSE06": 48, "DD-r²SCAN": 48, "r²SCAN": 46}, "[0 1 1], [0 1 -1]": {"HSE06": -66, "DD-r²SCAN": -68, "r²SCAN": -65}}}}], "levels": [{"transition": "(+1/0)", "above_the_valence_band_eV": {"HSE06": 0.29, "DD-r²SCAN": 0.28, "r²SCAN": 0.16}, "growth_of_its_distance_from_the_valence_band_meV_per_GPa": {"HSE06": 2, "DD-r²SCAN": 2, "r²SCAN": 1}, "growth_of_its_distance_from_the_conduction_band_meV_per_GPa": {"HSE06": -22, "DD-r²SCAN": -20, "r²SCAN": -20}}, {"transition": "(0/-1)", "above_the_valence_band_eV": {"HSE06": 0.92, "DD-r²SCAN": 1.03, "r²SCAN": 0.77}, "growth_of_its_distance_from_the_valence_band_meV_per_GPa": {"HSE06": -12, "DD-r²SCAN": -11, "r²SCAN": -10}, "growth_of_its_distance_from_the_conduction_band_meV_per_GPa": {"HSE06": -8, "DD-r²SCAN": -7, "r²SCAN": -9}}], "agreement_of_the_methods": "Each of the defect's volumes and slopes has 3 methods. Of the 16 that aren't close to zero, they agree on every sign, and their range is a median 8% of the largest size. They agree on the order of the charges' volumes.", "series_in_HSE06": {"hydrostatic_pressure": {"volume_change_%": [-1.5, 0.0, 1.5], "pressure_GPa": [1.36, 0.0, -1.27], "band_gap_eV": [2.246, 2.271, 2.295], "charge_+1": {"change_in_formation_energy_meV": [-16, 0, 16], "the_same_at_the_conduction_band_meV": [-41, 0, 40], "mean_distance_from_Pt_to_its_4_nearest_P_Å": [2.312, 2.32, 2.328]}, "charge_0": {"change_in_formation_energy_meV": [-12, 0, 12], "mean_distance_from_Pt_to_its_4_nearest_P_Å": [2.334, 2.343, 2.351]}, "charge_-1": {"change_in_formation_energy_meV": [-28, 0, 26], "mean_distance_from_Pt_to_its_4_nearest_P_Å": [2.316, 2.325, 2.333]}, "(+1/0)_above_the_valence_band_eV": [0.296, 0.292, 0.289], "(0/-1)_above_the_valence_band_eV": [0.901, 0.917, 0.931]}, "biaxial_strain_on_(0 0 1)_unless_another_is_named": {"strain_%": [-2.0, -1.0, 0.0, 1.0, 2.0], "stress_GPa": [-3.21, -1.55, 0.0, 1.46, 2.82], "volume_change_per_unit_strain": 1.14, "band_gap_eV": [2.046, 2.16, 2.271, 2.114, 1.959], "rise_of_the_valence_top_beyond_its_mean_slope_meV": [81, 38, 0, 71, 139], "what_spin–orbit_coupling_would_add_to_that_rise_meV": [0, 0, 0, -18, -24], "charge_+1": {"plane": ["(1 0 0)", "(1 0 0)", null, "(0 0 1)", "(0 0 1)"], "change_in_formation_energy_meV": [-232, -111, 0, 16, 27], "the_same_at_the_conduction_band_meV": [-457, -222, 0, -141, -285], "mean_distance_from_Pt_to_its_4_nearest_P_Å": [2.306, 2.313, 2.32, 2.325, 2.331]}, "charge_0": {"change_in_formation_energy_meV": [-25, -11, 0, 8, 14], "mean_distance_from_Pt_to_its_4_nearest_P_Å": [2.329, 2.336, 2.343, 2.35, 2.357]}, "charge_-1": {"plane": ["(0 0 1)", "(0 0 1)", null, "(1 0 0)", "(1 0 0)"], "change_in_formation_energy_meV": [-295, -141, 0, -203, -397], "mean_distance_from_Pt_to_its_4_nearest_P_Å": [2.312, 2.318, 2.325, 2.33, 2.336]}, "(+1/0)_above_the_valence_band_eV": [0.5, 0.393, 0.292, 0.284, 0.279], "(0/-1)_above_the_valence_band_eV": [0.647, 0.787, 0.917, 0.706, 0.506]}, "uniaxial_stress_along_[1 1 0]_unless_another_is_named": {"strain_%": [-1.0, 0.0, 1.0], "stress_GPa": [-1.5, 0.0, 1.44], "volume_change_per_unit_strain": 0.56, "band_gap_eV": [2.175, 2.271, 2.183], "rise_of_the_valence_top_beyond_its_mean_slope_meV": [60, 0, 34], "what_spin–orbit_coupling_would_add_to_that_rise_meV": [-17, 0, -6], "charge_+1": {"direction": ["[0 1 1]", null, "[1 1 0]"], "change_in_formation_energy_meV": [-13, 0, -63], "the_same_at_the_conduction_band_meV": [-109, 0, -151], "mean_distance_from_Pt_to_its_4_nearest_P_Å": [2.316, 2.32, 2.321]}, "charge_0": {"change_in_formation_energy_meV": [-5, 0, 4], "mean_distance_from_Pt_to_its_4_nearest_P_Å": [2.34, 2.343, 2.346]}, "charge_-1": {"direction": ["[1 1 0]", null, "[0 1 1]"], "change_in_formation_energy_meV": [-115, 0, -99], "mean_distance_from_Pt_to_its_4_nearest_P_Å": [2.321, 2.325, 2.327]}, "(+1/0)_above_the_valence_band_eV": [0.3, 0.292, 0.359], "(0/-1)_above_the_valence_band_eV": [0.807, 0.917, 0.814]}}, "run_times": ["r²SCAN relaxation and search for lower states of the perfect supercell, in the DFT code (256 atoms): 223 s on 32 vCPUs (AMD EPYC).", "r²SCAN relaxation, in the DFT code, 4 runs (256 atoms): 286 to 938 s each on 32 vCPUs (AMD EPYC 9755).", "r²SCAN relaxation, in the DFT code, 2 runs (256 atoms): 332 to 941 s each on 16 vCPUs (AMD EPYC 9755).", "HSE06 relaxation and search for lower states of the perfect supercell, in the DFT code (256 atoms): 56 s on one H200.", "HSE06 relaxation, in the DFT code, 6 runs (256 atoms): 20 to 63 s each on one H100.", "HSE06 relaxation and search for lower states, in the DFT code, 4 runs (256 atoms): 55 to 137 s each on one H100.", "HSE06 relaxations and searches for lower states under strain of the perfect supercell, in the DFT code, 4 runs (256 atoms): 94 to 171 s each on one H200.", "HSE06 relaxations and searches for lower states under strain of the perfect supercell, in the DFT code (256 atoms): 179 s on one H100.", "HSE06 relaxations and searches for lower states under strain, in the DFT code, 3 runs (256 atoms): 422 to 744 s each on one H100.", "DD-r²SCAN relaxation and search for lower states of the perfect supercell, in the DFT code (256 atoms): 99 s on one H200.", "DD-r²SCAN relaxation and search for lower states, in the DFT code, 3 runs (256 atoms): 119 to 1,104 s each on one H100.", "r²SCAN relaxation and search for lower states, in the DFT code, 3 runs (256 atoms): 529 to 2,437 s each on 32 vCPUs (AMD EPYC 9755, Intel Xeon 6975P-C)."]}